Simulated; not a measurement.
{"interface": "coincidence interface of Ir(111) with two sheets of graphene", "series": ["Clean interfaces of Ir(111) with liners and caps", "Clean interfaces of conductors with two sheets of graphene"], "method": "Plane-wave PAW r²SCAN+rVV10 in our DFT code, at 0 K, with a smooth cutoff centred on 570 eV. The cell is a superlattice of 142 atoms and 83 Å², with no vacuum. The wire, Ir, has its own lattice, and its partner is strained to fit. The atoms and the period were relaxed with 3×3 k-points in the plane and 0.25 eV of Gaussian smearing. The works are from single points with 4×4 k-points and 0.2 eV, extrapolated to no smearing, each with a search for lower electronic states, magnetic ones included. The superlattice's k-points are staggered along z on purpose, for which our DFT code can warn of an asymmetric mesh. A parted cell has 13 Å of vacuum and a dipole correction, and was shaken and relaxed, with the atoms at the superlattice's second interface held. No reconstruction of a bare face was searched for. r²SCAN, rev-vdW-DF2 and RPBE+D4 are single points on those structures, scaled to their own volumes of Ir.", "search": "The learned potentials PET-MAD-XS and PET-MAD proposed forms of a slab, in two independent searches. They made 62 relaxations and 96 short anneals, over translations of one crystal and over the number of Ir atoms at the interface. DFT's low forms then had 4 anneals of 20 ps on another learned potential. The orientation and the partner's termination were chosen, and not searched. The interface was kept sharp, so mixing and reaction weren't tried. r²SCAN+rVV10 relaxed 8 of the forms. The lowest (on the finer mesh, where several were close), or a more symmetric one within 0.03 eV of it, was closed into the superlattice, whose second interface is as cut. That was relaxed again when shaken, and with the potential's likeliest vacancies and extra Ir atoms. Nothing there was over 0.05 eV lower.", "known_errors": "On the same structures of nine interfaces with small repeats and no magnetic metal, two of them with compound wires, VASP's r²SCAN (with rVV10 for one), on other k-points, gave works of separation within 0.05 J/m², and within 1.4%, of our DFT code's. In 12 interfaces with elemental wires that were drawn at random, and in five on SiO2, further anneals of twice the length, from another seed, found no form over 0.05 eV lower. No conductor's thickness was tested. A real liner is often amorphous, off its formula, oxidised or mixed with the wire, and a small cell has no widely spaced misfit dislocations.", "lab_check": "This sort missed its lab check, of works of adhesion. Differences between pairs were off by 1.35 J/m², or 143% of their measured size. Ours was the weakest of the one to three interfaces that we calculated for a pair. Those are at 0 K, and their bare faces can be far more reactive than real ones, while most measurements were made hot.", "doubts": ["Some of these results are doubtful; see the notes after them."], "works": {"about": "The work of adhesion parts the two materials, and leaves a perfect face of Ir. It's also the work of separation. The last work parts the wire itself, and leaves its 13 nearest atoms in the cell on the partner, in the nearest minimum.", "work_of_adhesion_J_m2": {"r²SCAN+rVV10": 0.58, "r²SCAN": 0.13, "rev-vdW-DF2": 0.42, "RPBE+D4": 0.75}, "work_of_parting_within_the_wire_J_m2": {"r²SCAN+rVV10": 6.01, "r²SCAN": 5.18, "rev-vdW-DF2": 5.5, "RPBE+D4": 7.27}, "weaker_cut_by_the_works_of_separation_and_of_parting": {"between the materials": ["r²SCAN+rVV10", "r²SCAN", "rev-vdW-DF2", "RPBE+D4"]}}, "r²SCAN+rVV10": {"surface_cells_of_wire_and_partner": [13, 16], "angle_between_their_shortest_lattice_vectors_deg": 13.9, "wire_strain_percent": 0, "partner_principal_strains_percent": [-0.5, -0.5], "wire_thickness_A": 14.4, "partner_thickness_A": 6.8, "wire_atoms_in_a_full_layer": 13, "wire_atoms_added_at_the_interface": 0, "wires_outer_layers": [{"atoms": 13, "spacing_from_the_partners_first_layer_A": 3.46}], "pairs_across_the_interface": {"Ir-C": {"shortest_A": 3.44}}, "layers": {"the wire's first layer": {"Ir": {"atoms": 13, "bader_charge_e": -0.07, "range_of_heights_A": 0.01}}, "the partner's first layer": {"C": {"atoms": 32, "bader_charge_e": 0.0, "range_of_heights_A": 0.06}}, "the wire's middle": {"Ir": {"atoms": 26, "bader_charge_e": -0.01}}}, "work_functions_of_the_bare_faces_eV": {"wire": 5.62}, "sum_of_the_sizes_of_the_atoms_moments_muB": {"joined": 0.0, "parted between the materials": 0.0, "parted within the wire": 6.9}, "with_more_or_fewer_of_the_wires_atoms": {"about": "These are on the relaxations' mesh, with atoms taken from or given to bulk Ir. The search's slabs have only about 8 Å of the wire, with a free face, and could slide and rebuild. The defects began in the wire's first two layers, and were relaxed with the period and the second interface held, so the two can differ.", "lowest_formation_energy_found_in_the_superlattice_eV": {"vacancy": 1.24, "extra atom": 1.09}, "lowest_slab_found_by_atoms_added_eV": {"-1": 2.01, "0": 0.0, "+1": 1.11, "+2": 2.56}}}, "structure": {"about": "The superlattice's repeat, relaxed in r²SCAN+rVV10, in Å. The interface is at z = 10.61, with the wire below it, and x is the wire's [-101].", "cell": [[9.488, 2.348, 0.0], [-6.777, 7.043, 0.0], [0.0, 0.0, 21.22]], "atoms": ["Ir -1.356 3.901 0.079", "Ir -2.712 6.249 0.079", "Ir -0.001 6.250 0.079", "Ir -5.423 6.250 0.080", "Ir -0.001 1.553 0.080", "Ir 2.709 1.553 0.080", "Ir 1.354 3.902 0.080", "Ir 5.421 1.553 0.080", "Ir 2.711 6.250 0.080", "Ir 1.355 8.597 0.080", "Ir 6.778 3.901 0.080", "Ir 5.422 6.249 0.080", "Ir 4.066 3.901 0.081", "Ir -4.067 5.467 2.280", "Ir -0.001 3.119 2.280", "Ir -1.356 5.467 2.280", "Ir -2.711 7.814 2.280", "Ir 2.710 3.119 2.280", "Ir 1.355 5.467 2.280", "Ir -0.001 7.814 2.280", "Ir 5.421 3.119 2.280", "Ir 4.066 5.467 2.280", "Ir -2.711 3.119 2.280", "Ir 1.355 0.771 2.281", "Ir 2.710 7.814 2.281", "Ir 8.132 3.119 2.281", "Ir 1.355 2.336 4.508", "Ir 4.066 2.336 4.508", "Ir 2.710 4.684 4.508", "Ir 6.777 2.336 4.508", "Ir 5.421 4.684 4.508", "Ir 4.066 7.032 4.508", "Ir -2.711 4.684 4.509", "Ir -4.067 7.032 4.509", "Ir -0.001 4.684 4.509", "Ir -1.356 7.032 4.509", "Ir 1.355 7.032 4.509", "Ir 2.710 9.379 4.509", "Ir -1.356 2.336 4.509", "Ir 2.711 1.554 6.708", "Ir 4.066 3.901 6.708", "Ir 2.710 6.248 6.708", "Ir 1.354 8.597 6.708", "Ir 6.776 3.902 6.708", "Ir -5.422 6.248 6.708", "Ir 0.000 1.554 6.708", "Ir 1.356 3.902 6.709", "Ir 5.421 1.554 6.709", "Ir 5.421 6.248 6.709", "Ir -1.356 3.902 6.710", "Ir -2.711 6.249 6.710", "Ir -0.001 6.249 6.710", "Ir 2.707 7.815 8.876", "Ir 8.134 3.121 8.876", "Ir 1.356 0.768 8.876", "Ir 0.003 3.118 8.879", "Ir -0.002 7.817 8.879", "Ir -4.069 5.464 8.879", "Ir -2.711 7.813 8.880", "Ir 2.712 3.117 8.880", "Ir 1.353 5.467 8.880", "Ir 5.422 3.121 8.880", "Ir 4.063 5.466 8.880", "Ir -2.710 3.120 8.880", "Ir -1.356 5.467 8.881", "C 2.710 4.293 12.322", "C 3.048 2.923 12.322", "C 4.404 2.531 12.322", "C 3.727 5.272 12.322", "C 5.083 4.880 12.322", "C 5.422 3.510 12.322", "C -1.356 5.467 12.325", "C -2.034 8.206 12.329", "C 1.355 4.684 12.329", "C 6.099 5.858 12.329", "C -3.051 7.228 12.336", "C -2.712 5.858 12.336", "C -0.677 7.814 12.336", "C -1.017 4.096 12.336", "C 0.338 3.705 12.336", "C -0.339 6.445 12.336", "C 1.017 6.054 12.336", "C -3.728 4.880 12.336", "C -2.034 3.118 12.336", "C 2.031 1.945 12.346", "C 3.389 6.642 12.346", "C 6.778 3.118 12.346", "C -4.407 7.619 12.354", "C 0.339 8.792 12.354", "C 0.676 2.335 12.354", "C 2.034 7.032 12.354", "C 4.404 7.620 12.354", "C 7.793 4.096 12.354", "C 1.695 8.401 12.370", "C -5.423 6.641 12.370", "C -0.340 1.357 12.370", "C 2.710 9.379 12.379", "C 4.066 3.901 15.630", "C 3.050 2.923 15.639", "C 3.727 5.270 15.639", "C 5.421 3.511 15.639", "C 3.389 1.554 15.655", "C 5.760 2.142 15.655", "C 1.695 3.314 15.655", "C 2.372 5.661 15.655", "C 4.743 6.248 15.655", "C 6.437 4.489 15.655", "C -2.033 8.207 15.658", "C 1.356 4.683 15.658", "C 6.098 5.858 15.658", "C -4.405 7.619 15.676", "C 0.338 8.793 15.676", "C 0.678 2.336 15.676", "C 2.033 7.031 15.676", "C 4.404 7.618 15.676", "C 7.792 4.097 15.676", "C -2.712 5.858 15.677", "C -1.017 4.097 15.677", "C -0.339 6.445 15.677", "C -1.695 6.837 15.678", "C 0.000 5.075 15.678", "C -2.373 4.488 15.678", "C 0.677 7.423 15.681", "C -4.067 6.249 15.681", "C -0.678 2.728 15.681", "C 8.132 2.728 15.684", "C 3.049 8.009 15.684", "C 1.017 0.967 15.684", "C 2.710 9.379 15.696", "Ir 2.710 9.379 19.128", "Ir -1.356 2.334 19.129", "Ir -2.710 4.682 19.129", "Ir -4.069 7.033 19.129", "Ir 0.000 4.686 19.129", "Ir -1.358 7.031 19.129", "Ir 1.357 7.033 19.129", "Ir 1.353 2.339 19.130", "Ir 6.775 2.333 19.130", "Ir 4.069 7.032 19.130", "Ir 4.063 2.337 19.133", "Ir 2.712 4.686 19.133", "Ir 5.422 4.681 19.133"]}, "notes_on_the_results": {"doubts": ["For the cell that is parted in the wire our DFT code warned of dispersion_reference_change (in RPBE+D4), lost_moment (in rev-vdW-DF2 and RPBE+D4) and unconfirmed_state (in RPBE+D4)."]}, "run_times": ["search for the interface's forms with the learned potentials PET-MAD-XS and PET-MAD, 2 runs (116 atoms): 958 to 1,593 s each on 16 vCPUs (AMD EPYC).", "r²SCAN+rVV10 relaxation of a bulk crystal, in our DFT code, 2 runs (4 atoms): 14 to 15 s each on 8 vCPUs (AMD EPYC).", "r²SCAN+rVV10 relaxation, in our DFT code, 6 runs (115 to 118 atoms): 141 to 288 s each on 16 vCPUs (AMD EPYC).", "anneals by molecular dynamics, and relaxations with a learned potential, and not DFT (116 atoms): 502 s on one shared H100.", "r²SCAN+rVV10 relaxation, in our DFT code, 13 runs (116 to 143 atoms): 14 to 70 s each on one H200.", "r²SCAN+rVV10 single point, in our DFT code, 6 runs (116 to 142 atoms): 9 to 295 s each on one H200.", "search for the second interface's translation with the learned potential PET-MAD (142 atoms): 43 s on 8 vCPUs (AMD EPYC).", "search for vacancies and extra atoms with the learned potential PET-MAD (142 atoms): 95 s on 16 vCPUs (Intel Xeon).", "r²SCAN relaxation of a bulk crystal, in our DFT code (4 atoms): 11 s on 8 vCPUs (AMD EPYC).", "r²SCAN single point, in our DFT code, 3 runs (142 atoms): 40 to 180 s each on one H200.", "rev-vdW-DF2 relaxation of a bulk crystal, in our DFT code (4 atoms): 11 s on 8 vCPUs (AMD EPYC).", "rev-vdW-DF2 single point, in our DFT code, 3 runs (142 atoms): 25 to 36 s each on one H200.", "RPBE+D4 relaxation of a bulk crystal, in our DFT code (4 atoms): 11 s on 8 vCPUs (AMD EPYC).", "RPBE+D4 single point, in our DFT code, 3 runs (142 atoms): 25 to 109 s each on one H200."]}